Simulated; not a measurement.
{"material": "Fm-3m Ca(100) on Fd-3m MgRh₂O₄(100)", "family": "metals on semiconductors and insulators", "design": {"substrate": "MgRh2O4", "film": "Ca", "fit": 1}, "method": "One abrupt interface between two stoichiometric slabs in vacuum, at 0 K, with the film strained to the substrate. Each crystal was relaxed beforehand in r²SCAN+rVV10 in VASP. The learned potential PET-MAD ranked its faces and endings, and with D3 chose the arrangement, and but for a ferromagnet set the film's thinning and inner displacements and each slab's far face, which DFT holds as they are. r²SCAN+rVV10 in our DFT code (PAW, 480 eV, dipole correction) relaxed up to 6 Å on each side of the interface, and the same atoms of each slab alone, for up to three pairs of endings. The values are those of the pair with the highest work of separation less what its two cuts cost in the potential. Band edges are those of the unstrained bulk crystals in HSE06, plus any spin–orbit shift from r²SCAN in VASP, lined up by the atoms' potentials in each slab's middle, and followed to the interface along any field there.", "check_against_measurements": {"summary": "The barriers were compared with published measurements on 249 pairs, whatever face was measured and with a pair's two barriers related by its measured gap, and were 0.45 eV off for electrons and 0.53 for holes (root mean square), with the largest misses on wide gaps. Their differences between two substrates under one metal beat predicting none, though for electrons only narrowly without the gaps of over 5 eV, but those between two metals on one substrate didn't: they were 0.44 eV off against 0.38, though 70% of those measured at 0.2 eV or more had the right sign. The works were compared with those of 62 pairs, mostly from liquid drops on ceramics or glass and then raised by 28% (the median by which the solid metals' calculated surface energies exceed their liquids' measured surface tensions), and were 0.76 J/m² too high on average, most of all on nitrides, SiC and diamond, and their differences were worse than predicting none (1.04 against 0.54 J/m²). The dipole is unchecked. Where two metals' barriers were calculated to differ by 0.65 eV or more, the measured difference was typically a third of that, so a ranking of metals is the calculation's, and may not hold in real contacts. The 25 electron barriers that were calculated at 0.6 eV or less, with 1.5 eV or more for holes, were 0.5 eV too low on average. About a fifth of the library was added after this comparison: most of its magnets, ordered alloys and semimetals, every crystal of over 24 atoms, and those with Pr, Nd or a noble gas. Eleven electron barriers with those metals, seven of them Cr's, were then 0.77 eV off, or 0.43 without Cr on BN, which was 2.2 eV too low. Three more were stopped unfinished.", "properties": {"electron barrier": {"bar": "missed, with an error in a change of substrate of 0.63 eV, against a bar of 0.40 and 1.31 for predicting no change", "least_change_taken_as_resolved": "0.65 eV"}, "hole barrier": {"bar": "missed, with an error in a change of substrate of 0.80 eV, against a bar of 0.40 and 1.71 for predicting no change", "least_change_taken_as_resolved": "0.8 eV"}}, "failed": {"a barrier's change between two metals on one substrate": "an error of 0.44 eV, against a bar of 0.40 and 0.38 for predicting no change", "work of separation": "an error in a change of 1.04 J/m², against a bar of 0.45 and 0.54 for predicting no change"}}, "warnings": ["Nothing tests whether the two crystals would react, or whether this interface could be grown. Other faces, endings or oxygen contents can give very different values."], "caution": "Some of these results are doubtful; see the notes after them.", "substrate": {"formula": "MgRh2O4", "space_group": "Fd-3m", "lattice_lengths_A": [8.526, 8.526, 8.526], "face": "(100)", "cells_in_the_ending": 1, "outer_planes_before_relaxing": "RhO₂, Mg at 1.1 Å, Rh₂O₄ at 2.2 Å", "hse06_gap_eV": 3.12, "spin_orbit_coupling_included": true, "bare_ionisation_energy_eV": 6.63, "bare_electron_affinity_eV": 3.51}, "film": {"formula": "Ca", "space_group": "Fm-3m", "lattice_lengths_A": [5.555, 5.555, 5.555], "face": "(100)", "cells_in_the_ending": 1, "outer_planes_before_relaxing": "Ca, Ca at 2.8 Å", "bare_work_function_eV": 2.82}, "fit": "5 cells of Ca(100) on 2 of MgRh₂O₄(100), with [031] along [001], in 72.7 Å² and 179 atoms; the film is strained by −2.9% and −2.9% in the plane and +3.6% along its normal", "values": {"electron_barrier_eV": 1.95, "hole_barrier_eV": 1.17, "work_of_separation_J_per_m2": 6.1, "shortest_distance_across_A": 2.08, "interface_dipole_eV": -2.64}, "standard_errors": {"work_of_separation_J_per_m2": 0.38, "electron_barrier_eV": 0.28, "hole_barrier_eV": 0.28, "interface_dipole_eV": 0.13, "shortest_distance_across_A": 0.05}, "definitions": {"electron_barrier_eV": "The substrate's conduction edge less the Fermi level.", "hole_barrier_eV": "The Fermi level less the substrate's valence edge.", "work_of_separation_J_per_m2": "The energy to part the interface into two relaxed slabs, with the film still strained.", "shortest_distance_across_A": "The shortest distance between an atom of the substrate and one of the film.", "interface_dipole_eV": "How far joining raises the film's levels against the substrate's, from where a common vacuum level puts them.", "standard_errors": "Rough allowances for tied endings, a field in a slab or charge in r²SCAN's bands. They aren't statistical, and leave out the method's own error."}, "search": ["the learned potential PET-MAD, with D3's dispersion, relaxed 30 placings of 2 pairs of endings, and has a work of separation of 5.10 J/m² for this one", "MgRh₂O₄ ends, before relaxing and in one cell of its face, in RhO₂, Mg at 1.1 Å, Rh₂O₄ at 2.2 Å"], "other_endings": ["in the same DFT with MgRh₂O₄ ending in another arrangement of the same planes, which ranks 0.84 J/m² behind: electron barrier 1.39 eV, hole barrier 1.72 eV, dipole −2.39 eV and work of separation 5.34 J/m²", "another pair of endings ties with the first, in this ranking or in the potential's alone, so its values could have come first"], "bonding": "shortest distance across 2.08 Å (Ca–O, the film's atom first); contacts within 1.17 times their covalent radii and 0.7 Å of both atoms' shortest: Ca–O 28.9 per nm² at 2.08–2.46 Å, Ca–Rh 13.8 per nm² at 2.59–2.83 Å", "structure": {"cell_A": [[6.029, 6.029, 0.0], [-6.029, 6.029, 0.0], [0.0, 0.0, 50.4]], "symbols": "O Rh O Mg O O Rh Rh O O Mg O O Rh Rh O O Mg O O Rh Rh O O Mg O O Rh Rh O O Mg O O Rh Rh O O Mg O O Rh Rh O O Mg O O Rh Rh O O Mg O O Rh Rh O O Mg O O Rh Rh O O Mg O O Rh Rh O O Mg O Rh O O Rh O Mg O O Rh Rh O O Mg O O Rh Rh O O Mg O O Rh Rh O O Mg O O Rh Rh O O Mg O O Rh Rh O O Mg O O Rh Rh O O Mg O O Rh Rh O O Mg O O Rh Rh O O Mg O O Rh Rh O O Mg O O Rh Rh O O Mg O Rh O Ca Ca Ca Ca Ca Ca Ca Ca Ca Ca Ca Ca Ca Ca Ca Ca Ca Ca Ca Ca Ca Ca Ca Ca Ca", "substrate_atoms": 154, "positions_from_the_learned_potential_A": [[4.65, 6.43, 7.64], [-2.72, 7.6, 8.06], [1.82, 2.65, 8.15], [-0.17, 5.99, 9.04], [3.0, 4.28, 10.12], [-3.02, 7.6, 10.05], [1.51, 2.96, 10.03], [-1.57, 8.97, 10.06], [-0.02, 7.59, 10.14], [-0.03, 10.36, 10.08], [3.0, 5.91, 11.14], [-1.36, 9.04, 12.11], [1.37, 3.01, 12.13], [-0.0, 4.51, 12.16], [-0.0, 1.5, 12.18], [1.37, 6.03, 12.26], [4.63, 6.02, 12.26], [3.01, 3.02, 13.23], [0.0, 1.39, 14.22], [0.0, 4.64, 14.22], [-1.51, 6.03, 14.3], [-4.52, 6.03, 14.3], [3.01, 4.64, 14.38], [-3.01, 7.42, 14.38], [-0.0, 3.01, 15.37], [-4.41, 6.03, 16.35], [-1.62, 6.03, 16.35], [-3.01, 7.54, 16.43], [3.01, 4.52, 16.43], [-1.62, 9.04, 16.52], [1.62, 3.01, 16.52], [0.0, 0.0, 17.5], [3.01, 4.41, 18.48], [-3.01, 7.65, 18.48], [1.51, 3.01, 18.57], [-1.51, 9.04, 18.57], [-0.0, 7.65, 18.65], [-0.0, 10.44, 18.65], [3.01, 6.03, 19.63], [-1.39, 9.04, 20.62], [1.39, 3.01, 20.62], [-0.0, 4.52, 20.7], [0.0, 1.51, 20.7], [1.39, 6.03, 20.78], [-1.39, 6.03, 20.78], [-3.01, 9.04, 21.76], [0.0, 1.39, 22.75], [0.0, 4.64, 22.75], [-1.51, 6.03, 22.83], [1.51, 6.03, 22.83], [3.01, 4.64, 22.91], [-3.01, 7.42, 22.91], [-0.0, 3.01, 23.89], [1.62, 6.03, 24.88], [4.41, 6.03, 24.88], [-3.01, 7.54, 24.96], [3.01, 4.52, 24.96], [-1.62, 9.04, 25.04], [1.62, 3.01, 25.04], [-0.0, 6.09, 25.99], [3.01, 4.36, 26.97], [-3.01, 7.69, 27.14], [1.47, 3.05, 27.08], [-1.48, 9.09, 27.07], [0.0, 7.75, 26.94], [-0.01, 10.51, 27.14], [3.04, 5.91, 27.96], [-1.35, 9.25, 29.15], [1.39, 3.22, 29.16], [0.02, 4.78, 29.22], [0.01, 1.72, 29.4], [1.47, 6.26, 29.11], [4.51, 6.33, 29.22], [-2.97, 8.08, 29.33], [0.07, 4.96, 31.6], [1.47, 6.46, 31.78], [-3.05, 7.9, 31.31], [-1.38, 6.43, 7.64], [3.31, 7.6, 8.06], [1.82, 8.68, 8.15], [5.86, 5.99, 9.04], [-3.03, 4.28, 10.12], [3.01, 7.6, 10.05], [1.51, 8.99, 10.03], [-1.57, 2.94, 10.06], [-0.02, 1.56, 10.14], [-0.03, 4.33, 10.08], [-3.03, 5.91, 11.14], [-1.36, 3.01, 12.11], [1.37, 9.04, 12.13], [-0.0, 10.54, 12.16], [-0.0, 7.53, 12.18], [-4.66, 6.03, 12.26], [-1.39, 6.02, 12.26], [3.01, 9.05, 13.23], [0.0, 7.42, 14.22], [0.0, 10.67, 14.22], [4.52, 6.03, 14.3], [1.51, 6.03, 14.3], [-3.01, 4.64, 14.38], [3.01, 7.42, 14.38], [-0.0, 9.04, 15.37], [1.62, 6.03, 16.35], [4.41, 6.03, 16.35], [3.01, 7.54, 16.43], [-3.01, 4.52, 16.43], [-1.62, 3.01, 16.52], [1.62, 9.04, 16.52], [0.0, 6.03, 17.5], [-3.01, 4.41, 18.48], [3.01, 7.65, 18.48], [1.51, 9.04, 18.57], [-1.51, 3.01, 18.57], [-0.0, 1.62, 18.65], [-0.0, 4.41, 18.65], [-3.01, 6.03, 19.63], [-1.39, 3.01, 20.62], [1.39, 9.04, 20.62], [-0.0, 10.55, 20.7], [-0.0, 7.54, 20.7], [-4.64, 6.03, 20.78], [4.64, 6.03, 20.78], [3.01, 9.04, 21.76], [0.0, 7.42, 22.75], [0.0, 10.67, 22.75], [4.52, 6.03, 22.83], [-4.52, 6.03, 22.83], [-3.01, 4.64, 22.91], [3.01, 7.42, 22.91], [-0.0, 9.04, 23.89], [-4.41, 6.03, 24.88], [-1.62, 6.03, 24.88], [3.01, 7.54, 24.96], [-3.01, 4.52, 24.96], [-1.62, 3.01, 25.04], [1.62, 9.04, 25.04], [0.01, 0.07, 25.99], [-3.02, 4.39, 26.97], [3.02, 7.72, 27.12], [1.47, 9.11, 27.06], [-1.49, 3.07, 27.09], [-0.02, 1.71, 27.04], [-0.01, 4.47, 27.19], [-3.02, 5.88, 28.07], [-1.42, 3.21, 29.21], [1.39, 9.28, 29.16], [0.0, 10.85, 29.19], [0.04, 7.74, 29.3], [-4.58, 6.31, 29.18], [-1.45, 6.27, 29.25], [2.94, 8.02, 29.35], [0.07, 11.14, 31.28], [-4.57, 6.53, 31.76], [2.92, 7.96, 31.55], [2.01, 2.17, 42.76], [-2.82, 5.79, 39.95], [2.01, 2.17, 37.08], [-3.16, 5.64, 34.22], [1.75, 3.55, 31.4], [-0.41, 7.0, 42.76], [0.8, 4.58, 39.95], [-0.4, 7.0, 37.08], [0.54, 4.98, 34.09], [-1.32, 6.72, 31.52], [0.8, 10.61, 42.76], [2.01, 8.2, 39.95], [0.8, 10.61, 37.08], [2.43, 7.86, 34.03], [1.11, 9.35, 31.47], [-1.61, 3.38, 42.76], [-0.41, 0.97, 39.95], [-1.61, 3.38, 37.08], [0.06, 1.12, 34.13], [-1.49, 3.41, 31.48], [3.21, 5.79, 42.76], [-1.61, 9.41, 39.95], [3.21, 5.79, 37.08], [-1.72, 9.38, 34.27], [4.23, 6.06, 31.41]], "relaxed_positions_A": [[4.65, 6.43, 7.64], [-2.72, 7.6, 8.06], [1.82, 2.65, 8.15], [-0.17, 5.99, 9.04], [3.0, 4.28, 10.12], [-3.02, 7.6, 10.05], [1.51, 2.96, 10.03], [-1.57, 8.97, 10.06], [-0.02, 7.59, 10.14], [-0.03, 10.36, 10.08], [3.0, 5.91, 11.14], [-1.36, 9.04, 12.11], [1.37, 3.01, 12.13], [-0.0, 4.51, 12.16], [-0.0, 1.5, 12.18], [1.37, 6.03, 12.26], [4.63, 6.02, 12.26], [3.01, 3.02, 13.23], [0.0, 1.39, 14.22], [0.0, 4.64, 14.22], [-1.51, 6.03, 14.3], [-4.52, 6.03, 14.3], [3.01, 4.64, 14.38], [-3.01, 7.42, 14.38], [0.0, 3.01, 15.37], [-4.41, 6.03, 16.35], [-1.62, 6.03, 16.35], [-3.01, 7.54, 16.43], [3.01, 4.52, 16.43], [-1.62, 9.04, 16.52], [1.62, 3.01, 16.52], [0.0, 0.0, 17.5], [3.01, 4.41, 18.48], [-3.01, 7.65, 18.48], [1.51, 3.01, 18.57], [-1.51, 9.04, 18.57], [0.0, 7.65, 18.65], [0.0, 10.44, 18.65], [3.01, 6.03, 19.63], [-1.39, 9.04, 20.62], [1.39, 3.01, 20.62], [0.0, 4.52, 20.7], [0.0, 1.51, 20.7], [1.39, 6.03, 20.78], [-1.39, 6.03, 20.78], [-3.01, 9.04, 21.76], [0.0, 1.39, 22.75], [0.0, 4.64, 22.75], [-1.51, 6.03, 22.83], [1.51, 6.03, 22.83], [3.01, 4.64, 22.91], [-3.01, 7.42, 22.91], [0.0, 3.01, 23.89], [1.62, 6.03, 24.88], [4.41, 6.03, 24.88], [-3.01, 7.54, 24.96], [3.01, 4.52, 24.96], [-1.62, 9.04, 25.04], [1.62, 3.01, 25.04], [0.0, 5.98, 26.04], [3.0, 4.32, 26.97], [-3.01, 7.68, 26.96], [1.48, 2.99, 27.12], [-1.48, 9.03, 27.06], [-0.0, 7.67, 27.06], [-0.0, 10.37, 26.94], [3.07, 5.93, 27.94], [-1.35, 9.07, 29.12], [1.57, 2.81, 29.13], [-1.47, 4.84, 29.64], [0.08, 1.47, 29.45], [1.66, 6.39, 29.25], [4.47, 6.14, 29.36], [-2.86, 8.47, 30.19], [-0.63, 4.52, 33.16], [-0.59, 6.26, 31.92], [-3.13, 9.78, 31.78], [-1.38, 6.43, 7.64], [3.31, 7.6, 8.06], [1.82, 8.68, 8.15], [5.86, 5.99, 9.04], [-3.03, 4.28, 10.12], [3.01, 7.6, 10.05], [1.51, 8.99, 10.03], [-1.57, 2.94, 10.06], [-0.02, 1.56, 10.14], [-0.03, 4.33, 10.08], [-3.03, 5.91, 11.14], [-1.36, 3.01, 12.11], [1.37, 9.04, 12.13], [-0.0, 10.54, 12.16], [-0.0, 7.53, 12.18], [-4.66, 6.03, 12.26], [-1.39, 6.02, 12.26], [3.01, 9.05, 13.23], [0.0, 7.42, 14.22], [0.0, 10.67, 14.22], [4.52, 6.03, 14.3], [1.51, 6.03, 14.3], [-3.01, 4.64, 14.38], [3.01, 7.42, 14.38], [0.0, 9.04, 15.37], [1.62, 6.03, 16.35], [4.41, 6.03, 16.35], [3.01, 7.54, 16.43], [-3.01, 4.52, 16.43], [-1.62, 3.01, 16.52], [1.62, 9.04, 16.52], [0.0, 6.03, 17.5], [-3.01, 4.41, 18.48], [3.01, 7.65, 18.48], [1.51, 9.04, 18.57], [-1.51, 3.01, 18.57], [0.0, 1.62, 18.65], [0.0, 4.41, 18.65], [-3.01, 6.03, 19.63], [-1.39, 3.01, 20.62], [1.39, 9.04, 20.62], [0.0, 10.55, 20.7], [0.0, 7.54, 20.7], [-4.64, 6.03, 20.78], [4.64, 6.03, 20.78], [3.01, 9.04, 21.76], [0.0, 7.42, 22.75], [0.0, 10.67, 22.75], [4.52, 6.03, 22.83], [-4.52, 6.03, 22.83], [-3.01, 4.64, 22.91], [3.01, 7.42, 22.91], [0.0, 9.04, 23.89], [-4.41, 6.03, 24.88], [-1.62, 6.03, 24.88], [3.01, 7.54, 24.96], [-3.01, 4.52, 24.96], [-1.62, 3.01, 25.04], [1.62, 9.04, 25.04], [-0.0, 0.02, 26.01], [-3.02, 4.38, 26.99], [3.03, 7.66, 27.04], [1.47, 9.03, 27.07], [-1.48, 3.02, 27.14], [-0.03, 1.62, 27.2], [0.01, 4.35, 27.14], [-3.19, 6.07, 27.94], [-1.38, 2.91, 29.28], [1.28, 8.99, 29.17], [-0.04, 10.61, 29.31], [-0.19, 7.41, 29.39], [-4.7, 6.0, 29.13], [-2.12, 6.71, 29.55], [2.92, 7.86, 29.66], [-0.31, 10.17, 32.96], [-5.01, 7.55, 32.19], [2.83, 7.89, 31.74], [2.5, 1.39, 42.65], [-2.33, 5.0, 39.84], [2.5, 1.39, 36.97], [-2.16, 5.32, 34.32], [1.18, 4.63, 30.33], [0.08, 6.21, 42.65], [1.29, 3.8, 39.84], [0.09, 6.21, 36.97], [1.33, 3.84, 33.63], [-3.72, 5.63, 31.01], [1.29, 9.83, 42.65], [2.5, 7.41, 39.84], [1.29, 9.83, 36.97], [2.16, 7.38, 33.74], [0.75, 8.91, 31.44], [-1.12, 2.59, 42.65], [0.08, 0.18, 39.84], [-1.12, 2.59, 36.97], [0.2, -0.16, 34.15], [-1.27, 2.95, 31.73], [3.7, 5.0, 42.65], [-1.12, 8.62, 39.84], [3.7, 5.0, 36.97], [-1.78, 8.6, 33.29], [4.47, 5.46, 31.48]], "largest_force_eV_per_A": 0.053}, "notes_on_the_results": {"known_limit": "An outer plane is only partly filled on MgRh₂O₄(100) (which keeps RhO₂ of a plane of Rh₂O₄). Such a face's bare levels may be far from a real surface's, and so may the line-up where the crystals hardly bond. The crystals have begun to react or mix, which the values include, where atoms have lost at least half of their shortest bonds to their own crystal and are bonded to the other: 3 Rh of MgRh₂O₄ (from O to Ca) and 4 O of MgRh₂O₄ (from Rh to Ca). Against measurements of liquid metals on crystals with a gap, this method's works of separation did worse than predicting no change. They are those of ideal, clean faces, and can be many times the measured ones, above all on diamond, SiC and nitrides. Where a line on other endings gives only their values, their warnings weren't printed. Such an ending may have a field, charge in its bands, next to no gap or rearranged atoms, as about half of those in a test of junctions did. Our DFT code often warns that a k-mesh, which is shifted off Γ, lacks the crystal's symmetry. For 107 bulk crystals with that warning, the HSE06 gaps were within 0.1 eV of VASP's. Its effect on the slabs is untested.", "warnings": ["Alone, the slab of MgRh₂O₄ has states deep in its gap, as a face that isn't fully reconstructed does. Its bare levels, the dipole and the work may therefore be far from a real surface's.", "The interface has rearranged, moving an atom of O in MgRh₂O₄ by 2.4 Å and an atom of Ca in Ca by 3.9 Å. The work includes that, and another search could end elsewhere."]}, "run_times": ["structure search with the learned potential PET-MAD and D3 (179 atoms): 431 s on 16 vCPUs (Intel Xeon).", "r²SCAN+rVV10 potentials and edges of a bulk crystal in our DFT code (14 atoms): 6 s on 16 vCPUs (AMD EPYC).", "HSE06 band edges of a bulk crystal in our DFT code (14 atoms): 12 s on 16 vCPUs (AMD EPYC).", "r²SCAN+rVV10 relaxation of a slab in our DFT code, 6 runs (25 to 179 atoms): 12 to 1,468 s each on 16 vCPUs (AMD EPYC, Intel Xeon).", "r²SCAN+rVV10 single point of a slab in our DFT code, 2 runs (179 atoms): 224 to 375 s each on 60 vCPUs (AMD EPYC).", "r²SCAN+rVV10 single point of a slab in our DFT code, 3 runs (25 to 154 atoms): 12 to 312 s each on 16 vCPUs (AMD EPYC, Intel Xeon)."]}